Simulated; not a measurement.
{"material": "P-4m2 AlGaAs₂(112) [zincblende (110)] on R-3m CdCN₂(11-20)", "family": "junctions of semiconductors and insulators", "design": {"substrate": "CdCN2", "film": "AlGaAs2", "fit": 1}, "method": "One abrupt interface between two stoichiometric slabs in vacuum, at 0 K, with the film strained to the substrate. Indices are on the axes of each space group's standard setting. Each crystal was relaxed beforehand in r²SCAN+rVV10 in VASP. The learned potential PET-MAD ranked its faces and endings, and with D3 chose the arrangement, and but for magnetic metals and some other magnets set the film's thinning and inner displacements and each slab's far face, which DFT holds as they are. r²SCAN+rVV10 in our DFT code (PAW, 480 eV, dipole correction) relaxed up to 6 Å on each side of the interface, and the same atoms of each slab alone, for up to three pairs of endings. The values are those of the pair with the highest work of separation less the cost of its two cuts, which is the potential's less what the bare slabs gain in DFT. Band edges are those of the unstrained bulk crystals in HSE06, plus any spin–orbit shift from r²SCAN in VASP, lined up by the atoms' potentials in each slab's middle, and followed to the interface along any field there.", "check_against_measurements": {"summary": "The valence offsets were compared with published measurements on 103 pairs, whatever face was measured, and the conduction offsets on 40, many of them derived from measured gaps. They were 0.91 and 0.93 eV off (root mean square). Half of the valence offsets were within 0.38 eV, but 19 missed by over 1 eV, and the worst by 3.9 eV. Sorted afterwards, those with a face that is said to be made neutral by a partly filled plane, or with a warning of a field, did no better than predicting no change, and those with a gap of over 6 eV were about 1.2 eV off. The work and the dipole are unchecked. About a fifth of the library was added after this comparison: most of its magnets, ordered alloys and semimetals, every crystal of over 24 atoms, and those with Pr, Nd or a noble gas.", "properties": {"valence offset": {"bar": "missed, with a mean error in a change of 0.92 eV, against a bar of 0.35 and 1.76 for predicting no change", "least_change_taken_as_resolved": "0.95 eV"}, "conduction offset": {"bar": "missed, with a mean error in a change of 0.70 eV, against a bar of 0.35 and 1.42 for predicting no change", "least_change_taken_as_resolved": "0.95 eV"}}}, "known_limit": "Our DFT code often warns that a k-mesh, which is shifted off Γ, lacks the crystal's symmetry. For 107 bulk crystals with that warning, the HSE06 gaps were within 0.1 eV of VASP's. Its effect on the slabs is untested.", "warnings": ["AlGaAs₂ is a small ordered cell, which stands for a crystal whose mixed atoms are usually disordered. Its gap and band edges may differ from a random one's by a few tenths of an eV.", "Nothing tests how far the two crystals would react in time, or whether this interface could be grown. Other faces, endings or oxygen contents can give very different values."], "substrate": {"formula": "CdCN2", "space_group": "R-3m", "lattice_lengths_A": [3.533, 3.533, 14.586], "face": "(11-20)", "cells_in_the_ending": 1, "outer_planes_before_relaxing": "CdCN₂, CdCN₂ at 1.8 Å", "on_the_relaxed_bare_face": "each element's outermost atom lies at a depth of 0.0 Å for C, 0.0 Å for N and 0.1 Å for Cd", "hse06_gap_eV": 3.6, "r2scan_rvv10_gap_without_spin_orbit_coupling_eV": 2.73, "spin_orbit_coupling_included": true, "bare_ionisation_energy_eV": 5.53, "bare_electron_affinity_eV": 1.93}, "film": {"formula": "AlGaAs2", "space_group": "P-4m2", "lattice_lengths_A": [3.996, 3.996, 5.672], "face": "(112)", "cells_in_the_ending": 1, "outer_planes_before_relaxing": "AlGaAs₂, AlGaAs₂ at 2.0 Å", "on_the_relaxed_bare_face": "each element's outermost atom lies at a depth of 0.0 Å for As, 0.7 Å for Al and 0.7 Å for Ga", "note": "The lattice lengths are the unstrained crystal's, and the bare levels the strained film's.", "hse06_gap_eV": 1.75, "r2scan_rvv10_gap_without_spin_orbit_coupling_eV": 1.46, "spin_orbit_coupling_included": true, "bare_ionisation_energy_eV": 5.44, "bare_electron_affinity_eV": 3.69}, "fit": "2 cells of AlGaAs₂(112) on 3 of CdCN₂(11-20), with [02-1] along [4-40-1], in 89.3 Å² and 220 atoms; the film is strained by +1.8% and −3.1% in the plane and +0.4% along its normal", "values": {"valence_offset_eV": 1.38, "conduction_offset_eV": -0.47, "work_of_separation_J_per_m2": 1.2, "shortest_distance_across_A": 1.91, "interface_dipole_eV": 1.29, "alignment": "straddling (type I), with the lower conduction edge in AlGaAs₂ and the higher valence edge in AlGaAs₂"}, "standard_errors": {}, "definitions": {"valence_offset_eV": "The film's valence edge less the substrate's.", "conduction_offset_eV": "The film's conduction edge less the substrate's.", "work_of_separation_J_per_m2": "The energy to part the interface into two relaxed slabs, with the film still strained.", "shortest_distance_across_A": "The shortest distance between an atom of the substrate and one of the film.", "interface_dipole_eV": "How far joining raises the film's levels against the substrate's, from where a common vacuum level puts them."}, "search": ["the learned potential PET-MAD, with D3's dispersion, relaxed 32 placings, and has a work of separation of 1.17 J/m² for this one", "CdCN₂ ends, before relaxing and in one cell of its face, in CdCN₂, CdCN₂ at 1.8 Å", "AlGaAs₂ ends, before relaxing and in one cell of its face, in AlGaAs₂, AlGaAs₂ at 2.0 Å", "AlGaAs₂'s indices are on its ordered cell's axes, and its (112) is the (110) face of its parent zincblende"], "other_endings": [], "bonding": "shortest distance across 1.91 Å (Al–N, the film's atom first); contacts within 1.17 times their covalent radii and 0.7 Å of both atoms' shortest: Al–N 2.2 per nm² at 1.91–1.95 Å, Ga–N 2.2 per nm² at 2.02–2.22 Å, As–Cd 3.4 per nm² at 2.52–2.61 Å", "structure": {"cell_A": [[-7.64, 5.643, 0.0], [-8.178, -5.643, 0.0], [0.0, 0.0, 53.76]], "symbols": "Cd C N N Cd C N N Cd C N N Cd C N N Cd C N N Cd C N N Cd C N N Cd C N N Cd C N N Cd C N N Cd C N N Cd C N N Cd C N N Cd C N N Cd C N N Cd C N N Cd C N N Cd C N N Cd C N N Cd C N N Cd C N N Cd C N N Cd C N N Cd C N N Cd C N N Cd C N N Cd C N N Cd C N N Cd C N N Cd C N N Cd C N N Cd C N N Cd C N N As Ga Al As As Ga Al As As Ga Al As As Ga Al As As Ga Al As As Ga Al As As Ga Al As As Ga Al As As Ga Al As As Ga Al As As Ga Al As As Ga Al As As Ga Al As As Ga Al As As Ga Al As As Ga Al As As Ga Al As As Ga Al As As Ga Al As As Ga Al As As Ga Al As As Ga Al As", "substrate_atoms": 132, "positions_from_the_learned_potential_A": [[-5.27, -0.0, 7.1], [-9.09, 2.82, 6.89], [-8.07, 3.51, 6.9], [-10.1, 2.12, 6.9], [-6.45, 2.82, 8.52], [-7.9, 0.0, 8.7], [-6.82, 0.57, 8.72], [-3.71, -0.57, 8.72], [-5.27, 0.0, 10.45], [-9.09, 2.82, 10.4], [-7.97, 3.31, 10.39], [-10.22, 2.33, 10.39], [-6.46, 2.82, 12.16], [-7.91, 0.0, 12.16], [-6.77, 0.48, 12.16], [-3.77, -0.48, 12.16], [-5.27, 0.0, 13.93], [-9.09, 2.82, 13.93], [-7.96, 3.3, 13.93], [-10.23, 2.35, 13.93], [-6.46, 2.82, 15.7], [-7.91, 0.0, 15.7], [-6.77, 0.48, 15.7], [-3.77, -0.48, 15.7], [-5.27, 0.0, 17.46], [-9.09, 2.82, 17.46], [-7.96, 3.3, 17.46], [-10.23, 2.35, 17.46], [-6.46, 2.82, 19.23], [-7.91, 0.0, 19.23], [-6.77, 0.48, 19.23], [-3.77, -0.48, 19.23], [-5.27, 0.0, 20.95], [-9.08, 2.81, 21.04], [-7.98, 3.37, 21.05], [-10.17, 2.26, 21.01], [-6.56, 2.87, 22.76], [-7.99, -0.04, 22.72], [-6.89, 0.46, 22.62], [-3.68, -0.52, 22.68], [-10.59, 0.1, 24.51], [-9.08, 2.63, 24.85], [-7.87, 2.72, 24.84], [-10.33, 2.54, 24.89], [-15.81, -0.0, 7.1], [-11.99, -2.82, 6.89], [-10.98, -2.13, 6.9], [-4.83, 2.12, 6.9], [-9.36, -2.82, 8.52], [-2.63, 0.0, 8.7], [-1.55, 0.57, 8.72], [-14.26, -0.57, 8.72], [-15.82, 0.0, 10.45], [-3.82, 2.82, 10.4], [-10.87, -2.33, 10.39], [-4.95, 2.33, 10.39], [-9.36, -2.82, 12.16], [-2.64, 0.0, 12.16], [-1.5, 0.48, 12.16], [-14.32, -0.48, 12.16], [-8.18, -5.64, 13.93], [-12.0, -2.82, 13.93], [-10.86, -2.35, 13.93], [-4.95, 2.35, 13.93], [-9.36, -2.82, 15.7], [-2.64, 0.0, 15.7], [-1.5, 0.48, 15.7], [-14.32, -0.48, 15.7], [-8.18, -5.64, 17.46], [-12.0, -2.82, 17.46], [-10.86, -2.35, 17.46], [-4.95, 2.35, 17.46], [-9.36, -2.82, 19.23], [-2.64, 0.0, 19.23], [-1.5, 0.48, 19.23], [-14.32, -0.48, 19.23], [-8.17, -5.57, 21.0], [-3.85, 2.8, 21.0], [-10.89, -2.39, 21.07], [-4.99, 2.35, 20.94], [-9.42, -2.8, 22.89], [-2.58, 0.02, 22.76], [-1.47, 0.54, 22.83], [-14.38, -0.41, 22.89], [-5.35, -0.02, 24.26], [-3.84, 2.58, 24.4], [-10.94, -2.64, 24.83], [-4.89, 2.15, 24.0], [-10.54, -0.0, 7.1], [-6.72, -2.82, 6.89], [-5.71, -2.13, 6.9], [-7.74, -3.52, 6.9], [-11.73, 2.82, 8.52], [-13.17, 0.0, 8.7], [-12.09, 0.57, 8.72], [-8.98, -0.57, 8.72], [-10.54, 0.0, 10.45], [-6.73, -2.82, 10.4], [-5.6, -2.33, 10.39], [-7.85, -3.31, 10.39], [-4.09, -2.82, 12.16], [-13.18, 0.0, 12.16], [-12.05, 0.48, 12.16], [-9.04, -0.48, 12.16], [-10.55, 0.0, 13.93], [-6.73, -2.82, 13.93], [-5.59, -2.35, 13.93], [-7.86, -3.3, 13.93], [-4.09, -2.82, 15.7], [-13.18, 0.0, 15.7], [-12.05, 0.48, 15.7], [-9.04, -0.48, 15.7], [-10.55, 0.0, 17.46], [-6.73, -2.82, 17.46], [-5.59, -2.35, 17.46], [-7.86, -3.3, 17.46], [-4.09, -2.82, 19.23], [-13.18, 0.0, 19.23], [-12.05, 0.48, 19.23], [-9.04, -0.48, 19.23], [-10.58, -0.08, 20.96], [-6.74, -2.8, 20.96], [-5.62, -2.33, 20.84], [-7.88, -3.25, 21.09], [-11.62, 2.79, 22.62], [-13.22, -0.01, 22.88], [-12.06, 0.4, 22.84], [-9.13, -0.51, 22.81], [-8.16, -5.39, 24.63], [-6.73, -2.84, 24.3], [-5.76, -2.43, 23.76], [-7.78, -3.16, 24.92], [-1.49, -0.54, 46.87], [-11.37, -1.74, 46.16], [-7.16, 3.91, 46.18], [-5.43, -0.57, 46.85], [-7.26, 2.08, 44.6], [-1.35, 0.65, 44.7], [-5.32, 0.64, 44.72], [-3.31, 2.07, 44.59], [-5.4, -0.7, 42.64], [-7.14, 3.5, 42.59], [-11.37, -2.15, 42.59], [-1.46, -0.72, 42.63], [-3.29, 2.09, 40.6], [-5.3, 0.66, 40.6], [-1.35, 0.65, 40.61], [-7.26, 2.08, 40.61], [-1.45, -0.73, 38.59], [-11.37, -2.16, 38.59], [-7.16, 3.47, 38.6], [-5.42, -0.74, 38.6], [-7.26, 2.09, 36.58], [-1.36, 0.66, 36.58], [-5.32, 0.65, 36.59], [-3.32, 2.08, 36.59], [-5.42, -0.73, 34.57], [-7.17, 3.48, 34.57], [-11.39, -2.17, 34.58], [-1.48, -0.74, 34.58], [-3.32, 2.09, 32.56], [-5.33, 0.66, 32.56], [-1.38, 0.65, 32.57], [-7.29, 2.08, 32.57], [-1.48, -0.77, 30.6], [-11.43, -2.16, 30.53], [-7.14, 3.48, 30.55], [-5.44, -0.73, 30.56], [-7.23, 2.05, 28.57], [-1.38, 0.7, 28.65], [-5.29, 0.6, 28.51], [-3.34, 2.08, 28.53], [-5.43, -0.92, 26.61], [-7.58, -2.17, 26.65], [-11.31, -2.03, 26.61], [-1.49, -0.55, 26.63], [-9.4, -0.54, 46.87], [-3.46, -1.74, 46.16], [-7.43, -1.74, 46.18], [-13.34, -0.57, 46.85], [-7.53, -3.56, 44.6], [-9.26, 0.65, 44.7], [-13.23, 0.64, 44.72], [-11.22, 2.07, 44.59], [-13.31, -0.7, 42.64], [-7.41, -2.14, 42.59], [-3.46, -2.15, 42.59], [-9.37, -0.72, 42.63], [-11.2, 2.09, 40.6], [-13.21, 0.66, 40.6], [-9.26, 0.65, 40.61], [-7.53, -3.57, 40.61], [-9.36, -0.73, 38.59], [-3.47, -2.16, 38.59], [-7.43, -2.17, 38.6], [-13.33, -0.74, 38.6], [-7.53, -3.55, 36.58], [-9.27, 0.66, 36.58], [-13.23, 0.65, 36.59], [-11.23, 2.08, 36.59], [-13.33, -0.73, 34.57], [-7.43, -2.16, 34.57], [-3.49, -2.17, 34.58], [-9.39, -0.74, 34.58], [-11.23, 2.09, 32.56], [-13.24, 0.66, 32.56], [-9.29, 0.65, 32.57], [-7.56, -3.57, 32.57], [-9.39, -0.76, 30.61], [-3.51, -2.18, 30.52], [-7.42, -2.16, 30.57], [-13.35, -0.7, 30.54], [-7.53, -3.59, 28.62], [-9.27, 0.71, 28.67], [-13.23, 0.59, 28.44], [-11.23, 2.08, 28.5], [-13.36, -0.68, 26.37], [-7.21, 3.6, 26.68], [-3.33, -2.16, 26.48], [-9.38, -0.59, 26.69]], "relaxed_positions_A": [[-5.27, -0.0, 7.1], [-9.09, 2.82, 6.89], [-8.07, 3.51, 6.9], [-10.1, 2.12, 6.9], [-6.45, 2.82, 8.52], [-7.9, 0.0, 8.7], [-6.82, 0.57, 8.72], [-3.71, -0.57, 8.72], [-5.27, 0.0, 10.45], [-9.09, 2.82, 10.4], [-7.97, 3.31, 10.39], [-10.22, 2.33, 10.39], [-6.46, 2.82, 12.16], [-7.91, 0.0, 12.16], [-6.77, 0.48, 12.16], [-3.77, -0.48, 12.16], [-5.27, 0.0, 13.93], [-9.09, 2.82, 13.93], [-7.96, 3.3, 13.93], [-10.23, 2.35, 13.93], [-6.46, 2.82, 15.7], [-7.91, 0.0, 15.7], [-6.77, 0.48, 15.7], [-3.77, -0.48, 15.7], [-5.27, 0.0, 17.46], [-9.09, 2.82, 17.46], [-7.96, 3.3, 17.46], [-10.23, 2.35, 17.46], [-6.46, 2.82, 19.23], [-7.91, 0.0, 19.23], [-6.77, 0.48, 19.23], [-3.77, -0.48, 19.23], [-5.28, -0.0, 20.96], [-9.08, 2.82, 21.03], [-7.99, 3.37, 21.03], [-10.18, 2.27, 21.01], [-6.56, 2.88, 22.75], [-8.02, -0.04, 22.7], [-6.91, 0.46, 22.59], [-3.68, -0.51, 22.67], [-10.65, 0.12, 24.55], [-9.08, 2.63, 24.78], [-7.88, 2.73, 24.76], [-10.33, 2.54, 24.86], [-15.81, -0.0, 7.1], [-11.99, -2.82, 6.89], [-10.98, -2.13, 6.9], [-4.83, 2.12, 6.9], [-9.36, -2.82, 8.52], [-2.63, 0.0, 8.7], [-1.55, 0.57, 8.72], [-14.26, -0.57, 8.72], [-15.82, 0.0, 10.45], [-3.82, 2.82, 10.4], [-10.87, -2.33, 10.39], [-4.95, 2.33, 10.39], [-9.36, -2.82, 12.16], [-2.64, 0.0, 12.16], [-1.5, 0.48, 12.16], [-14.32, -0.48, 12.16], [-8.18, -5.64, 13.93], [-12.0, -2.82, 13.93], [-10.86, -2.35, 13.93], [-4.95, 2.35, 13.93], [-9.36, -2.82, 15.7], [-2.64, 0.0, 15.7], [-1.5, 0.48, 15.7], [-14.32, -0.48, 15.7], [-8.18, -5.64, 17.46], [-12.0, -2.82, 17.46], [-10.86, -2.35, 17.46], [-4.95, 2.35, 17.46], [-9.36, -2.82, 19.23], [-2.64, 0.0, 19.23], [-1.5, 0.48, 19.23], [-14.32, -0.48, 19.23], [-8.18, -5.55, 21.0], [-3.85, 2.8, 20.98], [-10.88, -2.4, 21.06], [-4.98, 2.35, 20.91], [-9.42, -2.79, 22.93], [-2.58, 0.02, 22.74], [-1.47, 0.55, 22.8], [-14.38, -0.39, 22.86], [-5.4, -0.0, 24.28], [-3.83, 2.54, 24.37], [-10.93, -2.71, 24.86], [-4.88, 2.15, 23.94], [-10.54, -0.0, 7.1], [-6.72, -2.82, 6.89], [-5.71, -2.13, 6.9], [-7.74, -3.52, 6.9], [-11.73, 2.82, 8.52], [-13.17, 0.0, 8.7], [-12.09, 0.57, 8.72], [-8.98, -0.57, 8.72], [-10.54, 0.0, 10.45], [-6.73, -2.82, 10.4], [-5.6, -2.33, 10.39], [-7.85, -3.31, 10.39], [-4.09, -2.82, 12.16], [-13.18, 0.0, 12.16], [-12.05, 0.48, 12.16], [-9.04, -0.48, 12.16], [-10.55, 0.0, 13.93], [-6.73, -2.82, 13.93], [-5.59, -2.35, 13.93], [-7.86, -3.3, 13.93], [-4.09, -2.82, 15.7], [-13.18, 0.0, 15.7], [-12.05, 0.48, 15.7], [-9.04, -0.48, 15.7], [-10.55, 0.0, 17.46], [-6.73, -2.82, 17.46], [-5.59, -2.35, 17.46], [-7.86, -3.3, 17.46], [-4.09, -2.82, 19.23], [-13.18, 0.0, 19.23], [-12.05, 0.48, 19.23], [-9.04, -0.48, 19.23], [-10.58, -0.09, 20.97], [-6.74, -2.79, 20.94], [-5.61, -2.34, 20.83], [-7.89, -3.23, 21.08], [-11.62, 2.8, 22.65], [-13.22, 0.0, 22.84], [-12.06, 0.4, 22.82], [-9.16, -0.51, 22.82], [-8.16, -5.4, 24.64], [-6.74, -2.83, 24.26], [-5.78, -2.38, 23.72], [-7.77, -3.17, 24.89], [-1.48, -0.57, 46.87], [-11.36, -1.76, 46.16], [-7.16, 3.88, 46.18], [-5.42, -0.59, 46.85], [-7.25, 2.06, 44.6], [-1.35, 0.62, 44.7], [-5.32, 0.62, 44.72], [-3.3, 2.04, 44.59], [-5.39, -0.73, 42.64], [-7.13, 3.48, 42.59], [-11.37, -2.18, 42.59], [-1.46, -0.74, 42.63], [-3.28, 2.06, 40.6], [-5.29, 0.64, 40.6], [-1.34, 0.62, 40.61], [-7.25, 2.05, 40.61], [-1.44, -0.76, 38.59], [-11.37, -2.18, 38.59], [-7.15, 3.45, 38.6], [-5.42, -0.77, 38.6], [-7.25, 2.06, 36.58], [-1.35, 0.64, 36.58], [-5.31, 0.62, 36.59], [-3.31, 2.05, 36.59], [-5.41, -0.76, 34.57], [-7.16, 3.46, 34.57], [-11.39, -2.2, 34.58], [-1.48, -0.77, 34.58], [-3.31, 2.06, 32.56], [-5.32, 0.64, 32.56], [-1.37, 0.62, 32.57], [-7.28, 2.05, 32.57], [-1.48, -0.8, 30.59], [-11.42, -2.19, 30.55], [-7.13, 3.45, 30.55], [-5.43, -0.76, 30.56], [-7.23, 2.02, 28.56], [-1.37, 0.67, 28.66], [-5.29, 0.57, 28.52], [-3.34, 2.05, 28.54], [-5.43, -0.96, 26.61], [-7.57, -2.2, 26.64], [-11.29, -2.08, 26.63], [-1.48, -0.57, 26.62], [-9.39, -0.57, 46.87], [-3.46, -1.76, 46.16], [-7.43, -1.76, 46.18], [-13.33, -0.59, 46.85], [-7.52, -3.59, 44.6], [-9.25, 0.62, 44.7], [-13.22, 0.62, 44.72], [-11.21, 2.04, 44.59], [-13.3, -0.73, 42.64], [-7.4, -2.17, 42.59], [-3.46, -2.18, 42.59], [-9.36, -0.74, 42.63], [-11.19, 2.06, 40.6], [-13.2, 0.64, 40.6], [-9.25, 0.62, 40.61], [-7.52, -3.59, 40.61], [-9.35, -0.76, 38.59], [-3.46, -2.18, 38.59], [-7.42, -2.2, 38.6], [-13.32, -0.77, 38.6], [-7.52, -3.58, 36.58], [-9.26, 0.64, 36.58], [-13.22, 0.62, 36.59], [-11.22, 2.05, 36.59], [-13.32, -0.76, 34.57], [-7.43, -2.18, 34.57], [-3.48, -2.2, 34.58], [-9.38, -0.77, 34.58], [-11.22, 2.06, 32.56], [-13.23, 0.64, 32.56], [-9.28, 0.62, 32.57], [-7.55, -3.59, 32.57], [-9.38, -0.79, 30.59], [-3.5, -2.2, 30.53], [-7.42, -2.19, 30.57], [-13.34, -0.73, 30.53], [-7.53, -3.62, 28.6], [-9.28, 0.69, 28.67], [-13.22, 0.56, 28.42], [-11.23, 2.06, 28.49], [-13.34, -0.71, 26.33], [-7.2, 3.58, 26.7], [-3.32, -2.18, 26.47], [-9.37, -0.62, 26.68]], "largest_force_eV_per_A": 0.056}, "run_times": ["structure search with the learned potential PET-MAD and D3 (220 atoms): 778 s on 16 vCPUs (AMD EPYC).", "r²SCAN+rVV10 potentials and edges of a bulk crystal in our DFT code, 2 runs (4 atoms): 4 to 7 s each on 16 vCPUs (AMD EPYC, Intel Xeon).", "HSE06 band edges of a bulk crystal in our DFT code, 2 runs (4 atoms): 6 to 9 s each on 16 vCPUs (AMD EPYC).", "r²SCAN+rVV10 relaxation of a slab in our DFT code, 3 runs (88 to 220 atoms): 242 to 1,854 s each on 16 vCPUs (Intel Xeon).", "r²SCAN+rVV10 single point of a slab in our DFT code, 3 runs (88 to 220 atoms): 56 to 504 s each on 16 vCPUs (AMD EPYC, Intel Xeon)."]}